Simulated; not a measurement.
{"formula": "Zn7O2(AsO6)(AsO4)", "space_group": "Imma", "property": "effective masses", "method": {"name": "r²SCAN without spin–orbit coupling or phonons, as the bare bands' conductivity masses, averaged over each edge's carriers at 300 K", "program": "The DFT code and BoltzTraP2 26.3.1"}, "notes": ["A carrier's mass is the harmonic mean over directions.", "The distance to the next band is the least at one k-point, among the states within 0.1 eV of the edge.", "Values are capped at 50 mₑ. A heavier mass is only rough, and the interpolation's noise can make it far too light.", "Coordinates of k are in the reciprocal axes of the conventional cell.", "The remaining notes are on the crystal's structure and ground state.", "The gap of an oxide of Zn, Cd, In or tetravalent Sn in r²SCAN is often half the real one."], "caution": "Some of these results are doubtful; see the notes after them.", "structure": {"cell": {"a": 5.835, "b": 18.117, "c": 8.478}, "sites": [["Zn", "4c", 0.25, 0.25, 0.25], ["Zn", "8g", 0.25, 0.0905, 0.25], ["Zn", "8h", 0, 0.0709, 0.6319], ["Zn", "8h", 0, 0.1638, 0.9791], ["As", "4a", 0, 0, 0], ["As", "4e", 0, 0.25, 0.6234], ["O", "8h", 0, 0.0086, 0.2166], ["O", "8h", 0, 0.17, 0.2206], ["O", "8h", 0, 0.1724, 0.7352], ["O", "8i", 0.2404, 0.25, 0.5102], ["O", "16j", 0.2211, 0.0736, 0.9955]], "relaxed_in": "r²SCAN", "starting_structure": "a guess, made by putting other elements into another crystal's structure, and relaxing or resizing it with learned potentials"}, "values": {"electron_mass_mₑ": 0.28, "electron_masses_by_direction_mₑ": {"along a": 0.27, "along b": 0.28, "along c": 0.29}, "electron_density_of_states_mass_mₑ": 0.28, "effective_density_of_conduction_states_at_300_K_per_cm3": 3.6e+18, "conduction_bottom_at": "Γ", "distance_to_the_next_conduction_band_eV": 2.27, "hole_mass_mₑ": 1.6, "hole_masses_by_direction_mₑ": {"along a": 0.55, "along b": "over 50", "along c": "over 50"}, "hole_density_of_states_mass_mₑ": 5.6, "effective_density_of_valence_states_at_300_K_per_cm3": 3.3e+20, "valence_top_at": "zone-boundary point k = (0, 1, 0)", "distance_to_the_next_valence_band_eV": 0.17}, "ground_state": {"method": "r²SCAN", "program": "dft", "energy_above_hull_meV_per_atom": 0, "magnetic_order": "none"}, "notes_on_the_results": {"notes": ["Holes, whose edge lies at the zone-boundary point k = (0, 1, 0): 0.55 mₑ along a, 110 along b and 460 along c, with a harmonic mean of 1.63. Their density-of-states mass, with all bands and valleys, is 5.61 mₑ. At the edge's own wavevector, the next band lies 0.25 eV lower. Among the states within 0.1 eV of the edge, that vertical distance falls to about 0.17 eV.", "The gap of these bands, 1.39 eV, is well under HSE06's with spin–orbit coupling, 2.66, so a light band's mass is probably too light."], "on_the_method": {"known_error": "These bands' gap is far from HSE06's, which our tests don't cover, and a light band's mass can then be off by a factor of two or more."}}, "run_times": {"this_property": ["r²SCAN single point with band energies, 6 runs (42 atoms, 24 k-points): from 13 s (bands at 30 k-points) to 98 s (bands at 320 k-points) on 16 vCPUs, summing to 5.7 min.", "BoltzTraP2, band interpolation and Boltzmann transport (42 atoms, 3 bands, 409 irreducible k-points): 11 s on 4 vCPUs (AMD EPYC).", "Together these used 92 vCPU-minutes."]}}